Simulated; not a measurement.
{"reaction": "WF6 + Si(NH2)(OSiH3)3 → W(NH2)F5 + SiF(OSiH3)3", "site": "Si(NH2)(OSiH3)3 stands for an amino group on oxide. The surface is silicon oxynitride.", "what": "Exchange. It breaks W–F and Si–N, and makes W–N and Si–F.", "about": "In area-selective deposition, unwanted growth often starts at a few sites or flaws of the surface that should stay bare. This is one first reaction at such a site, of a precursor, a fragment of one, an inhibitor, a co-reactant or a by-product. The second reactant is a small molecule that stands for one site of a surface, and its other groups only cap the bonds that would go on into the solid. It's free in the gas, so it lacks the solid's stiffness, crowding and neighbouring sites, and a cap that bends round and binds can set a value or a trend. Each molecule is taken as a monomer, though some dimerise, as many of Al's do. The entropies and rates are those of two free molecules, so they don't give a chance of sticking to a surface. The reaction was listed by rule, so the same pair may react faster in another way, and its molecules may never have been made. A complex may be held by a cap, and needn't be the lowest. Formulas show which atoms were joined at the start, and no multiple bonds.", "method": {"program": "PySCF 2.15.1, in Gaussian basis sets with density fitting. Elements beyond Kr have scalar-relativistic core potentials, and lighter ones no relativity.", "search": "The learned potential OrbMol-v2 searched each molecule's shapes, conformers and spins. It sought the path from random guesses with the bonds half made, and by drawing the free molecules together, and followed each saddle down on both sides. Isomers of one complex are taken to interconvert freely.", "structures": "The lowest few forms of each molecule and the lowest path's saddles were relaxed in ωB97X-D3(BJ), in def2-TZVP with def2-SVP on C and H. So were that path's intermediates, and the reactants' complex and the deepest one where the potential binds them by over 34 kJ/mol, in one whole spin. That functional also gave the harmonic vibrations (by finite differences), the dipoles, the Mayer bond orders and the Hirshfeld charges, whose free atoms are spherical, spin-restricted Hartree–Fock ones.", "energies": "Single points on those structures in def2-TZVPD, with no counterpoise correction. ωB97M-V is the main method, and each molecule has the spin that is lowest in it. Open shells are unrestricted, and so is a singlet saddle, pair's complex or molecule with a partly filled d shell, where ωB97X-D3(BJ) finds that lower. Those states were tested for stability only in that functional, from which the others start. The d⁰ molecules of Cr, Ru and Os were tested too, unless a doubt says otherwise, but are taken as open shells only where all four functionals prefer that by 8 kJ/mol or more, since exact exchange favours it. Other singlet molecules are restricted and untested. r²SCAN has no exact exchange, and usually puts barriers too low. Spin–orbit coupling is left out, but for the levels of free O, OH and halogen atoms, which are from separate first-order PBE0 runs in our DFT code.", "CCSD(T)": "On restricted Hartree–Fock orbitals with a frozen core, in def2-TZVPP, plus MP2's change on going to def2-QZVPP. It isn't extrapolated to a complete basis. Transition metals' outer s and p shells, and the d shells of Ga to Br and In to I, are correlated in these valence bases with no counterpoise correction, which overbinds their saddles and complexes (by up to 26 kJ/mol, or 39%, in a few tests in MP2).", "thermal_terms": "Ideal gases at 1 bar, of rigid rotors with unscaled harmonic vibrations, each in one conformer. The entropy of modes under about 100 cm⁻¹ is damped by Grimme's formula. All the methods share these terms."}, "known_errors": ["Against measurements on small molecules, ωB97M-V missed three of our five marks. Its reaction enthalpies are off by 7 kJ/mol on average (8%) in 27 cases with no transition metal, which passed, and by 20 (24%) in 14 with one, which missed. Its 16 rates of abstraction are off threefold on average, which passed. Its 12 other rates are off twentyfold, and their changes between like cases by 106%, which missed. The worst are its only two of transition metals: Ti(NMe2)4 with NH3 is ten million times too slow, for no known reason, and Fe(CO)4 with H2, which changes spin, 20,000 times too fast. Its 20 activation energies are off by 7 kJ/mol (42%), which missed. In that order CCSD(T), which lacks that Ti case, is off by 6%, 16%, elevenfold, eightfold and 21%. Four more cases have no calculated rate. Nearly all the rates are of silanes and germanes, and none is of Mo, W, Ru, Rh or Ir, nor of an exchange between centres, a silylation, an addition to an oxo or a transfer of O.", "In 47 random cases with a rate, most of them small, a separate search from other random starts gave one over ten times higher in 1 (2%), by 300,000 times, and over ten times lower in 2.", "DFT refines only the potential's lowest saddle for a stage, unless that fails. ", "No site's model was checked against a measurement on a surface. So a small difference between two sites may be chance."], "molecules": {"WF6": {"spin": "singlet", "reacting_bonds": ["W–F 1.84 Å, order 1.09"], "charges_e": ["W +0.99"], "dipole_D": 0.0, "symmetry_number": 24}, "Si(NH2)(OSiH3)3": {"spin": "singlet", "reacting_bonds": ["Si–N 1.70 Å, order 1.31"], "charges_e": ["Si +0.58"], "dipole_D": 1.16, "symmetry_number": 1}, "W(NH2)F5": {"spin": "singlet", "reacting_bonds": ["W–N 1.93 Å, order 1.35"], "charges_e": ["W +0.92"], "dipole_D": 3.95, "symmetry_number": 2}, "SiF(OSiH3)3": {"spin": "singlet", "reacting_bonds": ["Si–F 1.58 Å, order 1.22"], "charges_e": ["Si +0.63"], "dipole_D": 2.32, "symmetry_number": 3}}, "reaction_enthalpy_at_298_K_kJ_mol": {"ωB97M-V": -34.8, "PW6B95-D3(BJ)": -42.1, "PBE0-D3(BJ)": -36.2, "r²SCAN-D4": -31.6, "CCSD(T)": -48.9, "range": "17.3 kJ/mol, 45% of their mean size", "signs": "agree"}, "of_which_zero_point_kJ_mol": 2.2, "reaction_entropy_at_298_K_J_mol_K": 3.9, "ωB97M-V_reaction_free_energy_at_1_bar_kJ_mol": {"100 °C": -36.1, "200 °C": -36.3, "300 °C": -36.3, "400 °C": -36.4}, "paths": [{"whole_spin": "singlet", "tries": 272, "path": "The lowest found, which DFT didn't confirm whole, so it has no rate. A lower one may exist.", "stages": [{"saddle_between": "the reactants' complex and an intermediate with both the old and the new bonds, by descents in DFT", "imaginary_mode_cm-1": "60i", "enthalpy_over_the_free_reactants_at_298_K_kJ_mol": {"ωB97M-V": 27.8, "PW6B95-D3(BJ)": 24.0, "PBE0-D3(BJ)": 32.3, "r²SCAN-D4": 29.3, "range": "8.3 kJ/mol, 29% of their mean size", "signs": "agree"}, "of_which_zero_point_kJ_mol": 13.3, "entropy_at_298_K_J_mol_K": -220.2, "parting": ["W–F 2.09 Å, order 0.48", "Si–N 1.89 Å, order 0.86"], "forming": ["W–N 2.14 Å, order 0.74", "Si–F 1.87 Å, order 0.51"], "charge_on_the_first_reactants_atoms_e": -0.04, "structure_Å": "W 0.00 0.00 0.00; F 1.23 -0.46 1.29; F -1.32 1.21 0.46; F -1.15 -1.07 0.97; F -0.81 -0.01 -1.66; F 0.91 1.63 0.05; F 0.32 -1.97 -0.61; N 1.67 -0.27 -1.31; H 1.66 0.39 -2.08; H 2.53 -0.10 -0.79; Si 1.66 -2.06 -1.93; O 0.93 -3.47 -2.38; Si -0.38 -4.41 -2.06; H -0.34 -5.55 -3.01; H -0.34 -4.92 -0.67; H -1.63 -3.63 -2.26; O 1.96 -1.51 -3.45; Si 1.86 -2.36 -4.87; H 2.38 -1.46 -5.93; H 2.68 -3.59 -4.81; H 0.45 -2.71 -5.18; O 2.97 -2.52 -1.08; Si 3.57 -4.03 -0.81; H 3.96 -4.66 -2.10; H 2.57 -4.88 -0.12; H 4.77 -3.88 0.05"}, {"no_saddle_in_DFT": "The potential has one between an intermediate with both the old and the new bonds and the products' complex. DFT converged no saddle from it.", "electronic_energy_of_the_potentials_saddle_over_the_free_reactants_kJ_mol": {"ωB97M-V": 20.7, "PW6B95-D3(BJ)": 17.5, "PBE0-D3(BJ)": 27.1, "r²SCAN-D4": 22.7, "range": "9.6 kJ/mol, 44% of their mean size", "signs": "agree"}}], "lowest_complexes_found": [{"what": "the reactants' complex", "enthalpy_over_the_free_reactants_at_298_K_kJ_mol": {"ωB97M-V": -36.3, "PW6B95-D3(BJ)": -43.4, "PBE0-D3(BJ)": -31.6, "r²SCAN-D4": -35.2, "range": "11.8 kJ/mol, 32% of their mean size", "signs": "agree"}, "entropy_at_298_K_J_mol_K": -197.4, "parting": ["W–F 1.89 Å, order 0.90", "Si–N 1.79 Å, order 0.96"], "forming": ["W–N 2.26 Å, order 0.56", "Si–F 2.79 Å, order 0.03"], "charge_on_the_first_reactants_atoms_e": -0.18}, {"what": "an intermediate with both the old and the new bonds", "enthalpy_over_the_free_reactants_at_298_K_kJ_mol": {"ωB97M-V": 26.0, "PW6B95-D3(BJ)": 22.0, "PBE0-D3(BJ)": 30.7, "r²SCAN-D4": 27.2, "range": "8.7 kJ/mol, 33% of their mean size", "signs": "agree"}, "entropy_at_298_K_J_mol_K": -209.0, "parting": ["W–F 2.17 Å, order 0.39", "Si–N 1.94 Å, order 0.83"], "forming": ["W–N 2.12 Å, order 0.79", "Si–F 1.76 Å, order 0.65"], "charge_on_the_first_reactants_atoms_e": -0.01}]}], "run_times": ["search over shapes, conformers and spins, with the learned potential OrbMol-v2, 4 runs (7 to 19 atoms): 21 to 65 s each on 4 vCPUs (AMD EPYC, Intel Xeon).", "ωB97X-D3(BJ) relaxations and vibrations, and single points in four functionals, in PySCF, 2 runs (7 to 9 atoms): 278 to 395 s each on 8 vCPUs (AMD EPYC).", "ωB97X-D3(BJ) relaxations and vibrations, and single points in four functionals, in PySCF, 2 runs (17 to 19 atoms): 857 to 1,183 s each on 16 vCPUs (AMD EPYC).", "search for a reaction's path, with the learned potential OrbMol-v2, 2 runs (26 atoms): 1,609 to 2,050 s each on 16 vCPUs (AMD EPYC).", "ωB97X-D3(BJ) saddle search and vibrations, and single points in four functionals, in PySCF, 2 runs (26 atoms): 13,265 to 30,662 s each on 32 vCPUs (AMD EPYC).", "ωB97X-D3(BJ) relaxation of a complex, its vibrations, and single points in four functionals, in PySCF, 2 runs (26 atoms): 5,298 to 5,339 s each on 32 vCPUs (AMD EPYC, Intel Xeon).", "CCSD(T) in a triple-zeta basis, and MP2 in that and a quadruple-zeta one, in PySCF, 2 runs (7 to 9 atoms): 630 to 1,198 s each on 16 vCPUs (AMD EPYC).", "CCSD(T) in a triple-zeta basis, and MP2 in that and a quadruple-zeta one, in PySCF, 2 runs (17 to 19 atoms): 2,219 to 2,596 s each on 32 vCPUs (AMD EPYC)."]}